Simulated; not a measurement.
{"material": "Pm-3m MgAg(100) on P4₃2₁2 Y₂Ge₂O₇(001)", "family": "metals on semiconductors and insulators", "design": {"substrate": "Y2Ge2O7", "film": "MgAg", "fit": 1}, "method": "One abrupt interface between two stoichiometric slabs in vacuum, at 0 K, with the film strained to the substrate. Indices are on the axes of each space group's standard setting. Each crystal was relaxed beforehand in r²SCAN+rVV10 in VASP. The learned potential PET-MAD ranked its faces and endings, and with D3 chose the arrangement, and but for magnetic metals and some other magnets set the film's thinning and inner displacements and each slab's far face, which DFT holds as they are. r²SCAN+rVV10 in our DFT code (PAW, 480 eV, dipole correction) relaxed up to 6 Å on each side of the interface, and the same atoms of each slab alone, for up to three pairs of endings. The values are those of the pair with the highest work of separation less the cost of its two cuts, which is the potential's less what the bare slabs gain in DFT. That pair's bare substrate is then looked up in a table, made once beforehand, of the slabs that this library's calculations relaxed for the same cut of that face. The lowest in the same cell and on the same k-mesh is taken, unless one on another mesh, or in a smaller cell that tiles this one, is clearly lower. Any with more paired anions is passed over. The table's slab is run as it stands, in this cell and on this k-mesh, and here it's 0.35 J/m² lower than the search's own. So the work of separation, the substrate's bare levels and the dipole are that slab's. The bare film is the search's own, and may not be its lowest. The field that carries the joined cell's band edges to the interface is still fitted with the search's own slab. Band edges are those of the unstrained bulk crystals in HSE06, plus any spin–orbit shift, lined up by the atoms' potentials in each slab's middle, and followed to the interface along any field there. The spin–orbit shifts of Y₂Ge₂O₇ are from r²SCAN in VASP.", "check_against_measurements": {"summary": "The barriers were compared with published measurements on 249 pairs, whatever face was measured and with a pair's two barriers related by its measured gap, and were 0.45 eV off for electrons and 0.53 for holes (root mean square), with the largest misses on wide gaps. Their differences between two substrates under one metal beat predicting none, though for electrons only narrowly without the gaps of over 5 eV, but those between two metals on one substrate didn't: they were 0.44 eV off against 0.38, though 70% of those measured at 0.2 eV or more had the right sign. The works were compared with those of 62 pairs, mostly from liquid drops on ceramics or glass and then raised by 28% (the median by which the solid metals' calculated surface energies exceed their liquids' measured surface tensions), and were 0.76 J/m² too high on average, most of all on nitrides, SiC and diamond, and their differences were worse than predicting none (1.04 against 0.54 J/m²). The dipole is unchecked. Where two metals' barriers were calculated to differ by 0.65 eV or more, the measured difference was typically a third of that, so a ranking of metals is the calculation's, and may not hold in real contacts. The 25 electron barriers that were calculated at 0.6 eV or less, with 1.5 eV or more for holes, were 0.5 eV too low on average. About a fifth of the library was added after this comparison: most of its magnets, ordered alloys and semimetals, every crystal of over 24 atoms, and those with Pr, Nd or a noble gas. Eleven electron barriers with those metals, seven of them Cr's, were then 0.77 eV off, or 0.43 without Cr on BN, which was 2.2 eV too low. Three more were stopped unfinished.", "properties": {"electron barrier": {"bar": "missed, with an error in a change of substrate of 0.63 eV, against a bar of 0.40 and 1.31 for predicting no change", "least_change_taken_as_resolved": "0.65 eV"}, "hole barrier": {"bar": "missed, with an error in a change of substrate of 0.80 eV, against a bar of 0.40 and 1.71 for predicting no change", "least_change_taken_as_resolved": "0.8 eV"}}, "failed": {"a barrier's change between two metals on one substrate": "an error of 0.44 eV, against a bar of 0.40 and 0.38 for predicting no change", "work of separation": "an error in a change of 1.04 J/m², against a bar of 0.45 and 0.54 for predicting no change"}}, "known_limit": "Against measurements of liquid metals on crystals with a gap, this method's works of separation did worse than predicting no change. They are those of ideal, clean faces, and can be many times the measured ones, above all on diamond, SiC and nitrides.", "warnings": ["Only those faces of Y₂Ge₂O₇ that have small cells were tried, so it may have one of lower energy.", "Nothing tests how far the two crystals would react in time, or whether this interface could be grown. Other faces, endings or oxygen contents can give very different values."], "caution": "Some of these results are doubtful; see the notes after them.", "substrate": {"formula": "Y2Ge2O7", "space_group": "P4_32_12", "lattice_lengths_A": [6.799, 6.799, 12.379], "face": "(001)", "cells_in_the_ending": 1, "outer_planes_before_relaxing": "O, O at 0.3 Å, YGeO at 0.9 Å, O at 2.5 Å (the cut goes through a plane of Y₂Ge₂O₂, and leaves it partly filled, with YGeO)", "on_the_relaxed_bare_face": "each element's outermost atom lies at a depth of 0.0 Å for O, 0.9 Å for Ge and 1.0 Å for Y", "hse06_gap_eV": 5.83, "r2scan_rvv10_gap_without_spin_orbit_coupling_eV": 4.65, "spin_orbit_coupling_included": true, "bare_ionisation_energy_eV": 8.81, "bare_electron_affinity_eV": 2.98}, "film": {"formula": "MgAg", "space_group": "Pm-3m", "lattice_lengths_A": [3.286, 3.286, 3.286], "face": "(100)", "cells_in_the_ending": 1, "outer_planes_before_relaxing": "Mg, Ag at 1.6 Å", "on_the_relaxed_bare_face": "each element's outermost atom lies at a depth of 0.0 Å for Mg and 1.5 Å for Ag", "note": "The lattice lengths are the unstrained crystal's, and the bare levels the strained film's.", "bare_work_function_eV": 3.49}, "fit": "4 cells of MgAg(100) on 1 of Y₂Ge₂O₇(001), with [001] along [100], in 46.2 Å² and 98 atoms; the film is strained by +3.5% and +3.5% in the plane and −4.1% along its normal", "values": {"electron_barrier_eV": null, "hole_barrier_eV": null, "work_of_separation_J_per_m2": null, "shortest_distance_across_A": 2.0, "interface_dipole_eV": null}, "standard_errors": {"electron_barrier_eV": null, "hole_barrier_eV": null, "interface_dipole_eV": null}, "definitions": {"electron_barrier_eV": "The substrate's conduction edge less the Fermi level.", "hole_barrier_eV": "The Fermi level less the substrate's valence edge.", "work_of_separation_J_per_m2": "The energy to part the interface into two relaxed slabs, with the film still strained.", "shortest_distance_across_A": "The shortest distance between an atom of the substrate and one of the film.", "interface_dipole_eV": "How far joining raises the film's levels against the substrate's, from where a common vacuum level puts them.", "standard_errors": "Rough allowances for tied endings, a field in a slab, charge in r²SCAN's bands or a semimetal's gap on the k-mesh. They aren't statistical, and leave out the method's own error."}, "search": ["Y₂Ge₂O₇ ends, before relaxing and in one cell of its face, in O, O at 0.3 Å, YGeO at 0.9 Å, O at 2.5 Å (the cut goes through a plane of Y₂Ge₂O₂, and leaves it partly filled, with YGeO)", "MgAg ends, before relaxing and in one cell of its face, in Mg, Ag at 1.6 Å"], "other_endings": null, "bonding": "shortest distance across 2.00 Å (Mg–O, the film's atom first); contacts within 1.17 times their covalent radii and 0.7 Å of both atoms' shortest: Mg–O 8.7 per nm² at 2.00–2.26 Å, Ag–Y 2.2 per nm² at 3.53 Å", "structure": {"cell_A": [[6.799, 0.0, 0.0], [0.0, 6.799, 0.0], [0.0, 0.0, 46.08]], "symbols": "O O Y Ge O O O O Y Ge O O Ge Y O O O O O Y Ge O O Ge Y O O O O O Y Ge O O Ge Y O O O O O Y Ge O O Ge Y O O O O O Y Ge O O Ge Y O O O O Ge Y O O Ag Mg Ag Mg Ag Mg Ag Mg Ag Mg Ag Mg Ag Mg Ag Mg Ag Mg Ag Mg Ag Mg Ag Mg Ag Mg Ag Mg Ag Mg Ag Mg", "substrate_atoms": 66, "positions_from_the_learned_potential_A": [[3.52, 1.6, 7.27], [4.93, 4.33, 6.83], [4.16, 6.21, 7.54], [3.96, 3.22, 7.81], [2.84, 4.62, 8.32], [4.88, 2.67, 9.28], [4.72, 6.17, 9.61], [0.41, 4.55, 10.3], [2.5, 5.67, 10.5], [6.14, 5.89, 10.61], [0.57, 0.33, 10.39], [2.88, 3.58, 10.99], [4.1, 2.35, 10.83], [0.83, 2.49, 10.88], [2.96, 1.06, 11.28], [5.57, 2.26, 11.76], [5.39, 5.6, 12.2], [2.38, 5.55, 12.79], [1.1, 2.97, 13.11], [2.4, 0.85, 13.65], [2.36, 4.08, 13.71], [3.61, 2.87, 13.76], [0.21, 0.53, 13.8], [5.76, 6.12, 13.85], [5.8, 2.55, 13.91], [4.5, 0.43, 14.45], [5.83, 4.65, 14.78], [2.06, 4.74, 15.33], [2.15, 0.97, 15.88], [6.37, 2.3, 16.21], [4.24, 1.0, 16.75], [0.68, 1.04, 16.81], [6.27, 6.59, 16.86], [3.93, 3.19, 16.89], [2.72, 4.44, 16.94], [5.95, 4.4, 17.0], [3.83, 5.7, 17.54], [1.25, 4.37, 17.87], [1.34, 1.34, 18.42], [4.37, 1.25, 18.97], [5.7, 3.83, 19.3], [4.4, 5.95, 19.84], [4.44, 2.72, 19.9], [3.19, 3.93, 19.95], [6.59, 6.27, 19.99], [1.04, 0.68, 20.04], [1.0, 4.24, 20.1], [2.28, 6.37, 20.72], [0.99, 2.12, 21.02], [4.82, 2.24, 21.59], [4.64, 5.85, 22.04], [0.42, 4.46, 22.47], [2.56, 5.86, 22.91], [6.07, 5.7, 23.01], [0.47, 0.15, 23.21], [2.85, 3.68, 23.35], [4.06, 2.41, 23.17], [0.86, 2.32, 23.18], [2.91, 1.13, 23.54], [5.49, 2.4, 24.22], [5.19, 5.38, 24.51], [6.65, 0.18, 26.52], [5.35, 5.8, 26.21], [5.3, 1.98, 26.38], [4.03, 0.14, 26.58], [5.33, 4.19, 27.01], [5.36, 5.59, 39.25], [3.67, 0.49, 37.83], [5.36, 5.59, 36.22], [3.67, 0.49, 34.68], [5.37, 5.59, 33.1], [3.6, 0.51, 31.57], [5.41, 5.74, 30.12], [3.49, 0.38, 28.51], [1.96, 5.59, 39.25], [0.27, 0.49, 37.83], [1.97, 5.59, 36.22], [0.27, 0.49, 34.68], [1.97, 5.59, 33.1], [0.34, 0.54, 31.56], [1.92, 5.45, 29.96], [0.43, 0.43, 28.45], [5.36, 2.19, 39.25], [3.67, 3.89, 37.83], [5.36, 2.19, 36.22], [3.67, 3.89, 34.68], [5.37, 2.19, 33.1], [3.71, 3.87, 31.56], [5.34, 2.01, 29.83], [3.8, 3.98, 28.55], [1.96, 2.19, 39.25], [0.27, 3.89, 37.83], [1.97, 2.19, 36.22], [0.27, 3.89, 34.68], [1.97, 2.19, 33.1], [0.22, 3.85, 31.56], [1.99, 2.31, 29.86], [0.12, 3.92, 28.52]], "relaxed_positions_A": [[3.52, 1.6, 7.27], [4.93, 4.33, 6.83], [4.16, 6.21, 7.54], [3.96, 3.22, 7.81], [2.84, 4.62, 8.32], [4.88, 2.67, 9.28], [4.72, 6.17, 9.61], [0.41, 4.55, 10.3], [2.5, 5.67, 10.5], [6.14, 5.89, 10.61], [0.57, 0.33, 10.39], [2.88, 3.58, 10.99], [4.1, 2.35, 10.83], [0.83, 2.49, 10.88], [2.96, 1.06, 11.28], [5.57, 2.26, 11.76], [5.39, 5.6, 12.2], [2.38, 5.55, 12.79], [1.1, 2.97, 13.11], [2.4, 0.85, 13.65], [2.36, 4.08, 13.71], [3.61, 2.87, 13.76], [0.21, 0.53, 13.8], [5.76, 6.12, 13.85], [5.8, 2.55, 13.91], [4.5, 0.43, 14.45], [5.83, 4.65, 14.78], [2.06, 4.74, 15.33], [2.15, 0.97, 15.88], [6.37, 2.3, 16.21], [4.24, 1.0, 16.75], [0.68, 1.04, 16.81], [6.27, 6.59, 16.86], [3.93, 3.19, 16.89], [2.72, 4.44, 16.94], [5.95, 4.4, 17.0], [3.83, 5.7, 17.54], [1.25, 4.37, 17.87], [1.34, 1.34, 18.42], [4.37, 1.25, 18.97], [5.7, 3.83, 19.3], [4.4, 5.95, 19.84], [4.44, 2.72, 19.9], [3.19, 3.93, 19.95], [6.59, 6.27, 19.99], [1.04, 0.68, 20.04], [1.0, 4.24, 20.1], [2.29, 6.36, 20.67], [0.99, 2.13, 21.0], [4.83, 2.2, 21.54], [4.64, 5.84, 22.01], [0.41, 4.45, 22.42], [2.57, 5.87, 22.93], [6.07, 5.7, 22.99], [0.48, 0.15, 23.13], [2.86, 3.69, 23.25], [4.07, 2.42, 23.13], [0.89, 2.32, 23.21], [2.92, 1.14, 23.48], [5.51, 2.41, 24.15], [5.17, 5.4, 24.48], [6.65, 0.17, 26.47], [5.34, 5.81, 26.2], [5.31, 2.02, 26.31], [4.03, 0.16, 26.54], [5.27, 4.21, 27.01], [5.36, 5.58, 39.31], [3.66, 0.48, 37.9], [5.36, 5.58, 36.29], [3.66, 0.48, 34.74], [5.36, 5.58, 33.17], [3.63, 0.5, 31.6], [5.4, 5.7, 30.11], [3.51, 0.4, 28.46], [1.96, 5.58, 39.31], [0.26, 0.48, 37.9], [1.96, 5.58, 36.29], [0.27, 0.48, 34.74], [1.96, 5.58, 33.17], [0.31, 0.52, 31.59], [1.93, 5.51, 30.0], [0.42, 0.43, 28.39], [5.36, 2.18, 39.31], [3.66, 3.88, 37.9], [5.36, 2.18, 36.29], [3.66, 3.88, 34.74], [5.36, 2.18, 33.17], [3.7, 3.86, 31.58], [5.36, 2.04, 29.84], [3.74, 3.96, 28.5], [1.96, 2.18, 39.31], [0.26, 3.88, 37.9], [1.96, 2.18, 36.29], [0.27, 3.88, 34.74], [1.96, 2.18, 33.17], [0.23, 3.85, 31.57], [1.97, 2.24, 29.92], [0.19, 3.91, 28.43]], "largest_force_eV_per_A": 0.031}, "notes_on_the_results": {"warnings": ["Y₂Ge₂O₇'s bare levels, and so the dipole, are those of its partly filled plane, and may be far from a real surface's. So may the line-up, where the crystals hardly bond.", "The Fermi level has reached r²SCAN's own conduction band, whose carriers hold it back, so the barriers are less sure. The edges are read just behind the relaxed atoms.", "Alone, the slab of Y₂Ge₂O₇ has rearranged, moving an atom of O by 2.6 Å. Its bare levels are that slab's, and the work is measured against it.", "The method joins the film to the table's slab again only where under 0.5 J/m² of work is left, so this joined cell is the search's own, and may not be the lowest. A lower one would have a higher work, and could have another line-up and dipole.", "The comparison with measurements had each search's own bare slabs and joined cell, so it doesn't test a work that is found this way."], "why_null": "Values of electron_barrier_eV, hole_barrier_eV, work_of_separation_J_per_m2, interface_dipole_eV and other_endings that aren't known to be sound are left out."}, "run_times": ["structure search with the learned potential PET-MAD and D3 (98 atoms): 187 s on 16 vCPUs (AMD EPYC).", "r²SCAN+rVV10 potentials and edges of a bulk crystal in our DFT code (44 atoms): 14 s on 16 vCPUs (AMD EPYC).", "HSE06 band edges of a bulk crystal in our DFT code (44 atoms): 17 s on 60 vCPUs (AMD EPYC).", "r²SCAN+rVV10 relaxation of a slab in our DFT code, 5 runs (32 to 98 atoms): 106 to 801 s each on 16 vCPUs (Intel Xeon).", "r²SCAN+rVV10 single point of a slab in our DFT code, 5 runs (32 to 98 atoms): 69 to 605 s each on 16 vCPUs (Intel Xeon).", "r²SCAN+rVV10 single point of the table's slab in our DFT code (66 atoms): 147 s on 16 vCPUs (Intel Xeon).", "HSE06 band edges of Y₂Ge₂O₇, at listed points and over the zone, in our DFT code (44 atoms): 32 s on 16 vCPUs (AMD EPYC)."]}